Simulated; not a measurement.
{"series": "The (100) films of PtAl (B20) with both faces ending in Al and Pt that, as cut, lies 0.92 Å above the next layer, of Al and Pt, with H on the upper face", "what_changes": "the thickness", "about": "These values are gathered from the members' own records, and the series may have further members that aren't given here. A pair of members is compared in the methods that have both. The methods disagree on it if two put it in opposite orders, each by more than any stated margin, and it's otherwise too close to tell if one is within that margin. Signs are counted likewise. A percentage is null where the mean size is within the margin. Agreement between methods doesn't show that they're right.", "quantities": [{"quantity": "the ballistic conductance per area along [010], in 1/(fΩ m²)", "methods_and_checks": ["Plane-wave DFT in VASP, for perfect, free-standing cuts through the crystal, relaxed in r²SCAN, and scaled to each other method's lattice. The cover has one atom in each repeat of the bare film, or 4.2 per nm². It's perfectly ordered, so it changes the bands but scatters nothing. Its atoms lie 4.9 Å apart, in rows that are 4.9 Å apart and run at 0° to [010] and 90° to [001]. PBEsol+SOC has spin–orbit coupling. Sizes are nominal. The ballistic conductance counts the open channels at 300 K, and isn't a resistivity. It hasn't been checked against measurements."], "members": [{"member": "0.73 nm, of Al6Pt6H", "r²SCAN": 0.316, "PBEsol": 0.328, "RPBE": 0.344, "PBEsol+SOC": 0.303}, {"member": "1.22 nm, of Al10Pt10H", "r²SCAN": 0.27, "PBEsol": 0.275, "RPBE": 0.272, "PBEsol+SOC": 0.259}], "agreement": {"margin": 0.006, "all methods": {"on_each_member's_sign": {"agree": 2, "disagree": 0}, "on_each_pair's_order": {"agree": 1, "disagree": 0}}, "PBEsol against r²SCAN": {"on_each_member's_sign": {"agree": 2, "disagree": 0}, "on_each_pair's_order": {"agree": 1, "disagree": 0}, "mean_difference": 0.0085, "mean_absolute_difference_as_percent_of_the_mean_size": 2.9, "mean_absolute_difference_in_changes_between_members_as_percent_of_their_mean_size": 15.2}, "RPBE against r²SCAN": {"on_each_member's_sign": {"agree": 2, "disagree": 0}, "on_each_pair's_order": {"agree": 1, "disagree": 0}, "mean_difference": 0.015, "mean_absolute_difference_as_percent_of_the_mean_size": 5.1, "mean_absolute_difference_in_changes_between_members_as_percent_of_their_mean_size": 56.5}, "PBEsol+SOC against r²SCAN": {"on_each_member's_sign": {"agree": 2, "disagree": 0}, "on_each_pair's_order": {"agree": 1, "disagree": 0}, "mean_difference": -0.012, "mean_absolute_difference_as_percent_of_the_mean_size": 4.1, "mean_absolute_difference_in_changes_between_members_as_percent_of_their_mean_size": 4.3}}}, {"quantity": "the ballistic conductance per area along [001], in 1/(fΩ m²)", "methods_and_checks": ["Plane-wave DFT in VASP, for perfect, free-standing cuts through the crystal, relaxed in r²SCAN, and scaled to each other method's lattice. The cover has one atom in each repeat of the bare film, or 4.2 per nm². It's perfectly ordered, so it changes the bands but scatters nothing. Its atoms lie 4.9 Å apart, in rows that are 4.9 Å apart and run at 0° to [010] and 90° to [001]. PBEsol+SOC has spin–orbit coupling. Sizes are nominal. The ballistic conductance counts the open channels at 300 K, and isn't a resistivity. It hasn't been checked against measurements."], "members": [{"member": "0.73 nm, of Al6Pt6H", "r²SCAN": 0.333, "PBEsol": 0.353, "RPBE": 0.379, "PBEsol+SOC": 0.313}, {"member": "1.22 nm, of Al10Pt10H", "r²SCAN": 0.304, "PBEsol": 0.311, "RPBE": 0.314, "PBEsol+SOC": 0.291}], "agreement": {"margin": 0.006, "all methods": {"on_each_member's_sign": {"agree": 2, "disagree": 0}, "on_each_pair's_order": {"agree": 1, "disagree": 0}}, "PBEsol against r²SCAN": {"on_each_member's_sign": {"agree": 2, "disagree": 0}, "on_each_pair's_order": {"agree": 1, "disagree": 0}, "mean_difference": 0.0135, "mean_absolute_difference_as_percent_of_the_mean_size": 4.2, "mean_absolute_difference_in_changes_between_members_as_percent_of_their_mean_size": 44.8}, "RPBE against r²SCAN": {"on_each_member's_sign": {"agree": 2, "disagree": 0}, "on_each_pair's_order": {"agree": 1, "disagree": 0}, "mean_difference": 0.028, "mean_absolute_difference_as_percent_of_the_mean_size": 8.8, "mean_absolute_difference_in_changes_between_members_as_percent_of_their_mean_size": 124.1}, "PBEsol+SOC against r²SCAN": {"on_each_member's_sign": {"agree": 2, "disagree": 0}, "on_each_pair's_order": {"agree": 1, "disagree": 0}, "mean_difference": -0.0165, "mean_absolute_difference_as_percent_of_the_mean_size": 5.2, "mean_absolute_difference_in_changes_between_members_as_percent_of_their_mean_size": 24.1}}}, {"quantity": "the adsorption energy over half a molecule, in eV", "methods_and_checks": ["Plane-wave DFT in VASP, for perfect, free-standing cuts through the crystal, relaxed in r²SCAN, and scaled to each other method's lattice. The cover has one atom in each repeat of the bare film, or 4.2 per nm². It's perfectly ordered, so it changes the bands but scatters nothing. Its atoms lie 4.9 Å apart, in rows that are 4.9 Å apart and run at 0° to [010] and 90° to [001]. PBEsol+SOC has spin–orbit coupling. Sizes are nominal. The ballistic conductance counts the open channels at 300 K, and isn't a resistivity. It hasn't been checked against measurements."], "members": [{"member": "0.73 nm, of Al6Pt6H", "r²SCAN": -0.29, "PBEsol": -0.41, "RPBE": -0.1}, {"member": "1.22 nm, of Al10Pt10H", "r²SCAN": -0.25, "PBEsol": -0.37, "RPBE": -0.07}], "agreement": {"margin": 0.03, "all methods": {"on_each_member's_sign": {"agree": 2, "disagree": 0}, "on_each_pair's_order": {"agree": 0, "disagree": 0, "too_close_to_tell": 1}}, "PBEsol against r²SCAN": {"on_each_member's_sign": {"agree": 2, "disagree": 0}, "on_each_pair's_order": {"agree": 1, "disagree": 0}, "mean_difference": -0.12, "mean_absolute_difference_as_percent_of_the_mean_size": 44.4, "mean_absolute_difference_in_changes_between_members_as_percent_of_their_mean_size": 0.0}, "RPBE against r²SCAN": {"on_each_member's_sign": {"agree": 2, "disagree": 0}, "on_each_pair's_order": {"agree": 0, "disagree": 0, "too_close_to_tell": 1}, "mean_difference": 0.185, "mean_absolute_difference_as_percent_of_the_mean_size": 68.5, "mean_absolute_difference_in_changes_between_members_as_percent_of_their_mean_size": 25.0}}}]}